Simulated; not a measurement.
{"property": "nucleation of a metal on a surface: a small cluster", "metal": "Ir", "atoms": 2, "substrate": "Ru(0001), with a full layer of H in fcc hollows", "series": ["Ir clusters on Ru(0001), with a full layer of H in fcc hollows, by the number of atoms", "Clusters of 2 atoms on Ru(0001), with a full layer of H in fcc hollows, by the metal", "Clusters of 2 Ir atoms, by the substrate"], "slab": "The slab was cut from the bulk crystal, with 4 atomic layers. The lowest 2 are held at the bulk's places. Its cell has 80 atoms.", "method": "Plane-wave PAW DFT, with a dipole correction, a 3×3 k-mesh and 0.15 eV of Gaussian smearing, from which the energies are extrapolated to none. r²SCAN+rVV10 (cutoff 570 eV) chose the structures. RPBE (510 eV) and PBEsol (510 eV) relaxed those again wherever they give a value, with no wider search. All are on r²SCAN+rVV10's lattice. In the DFT code each final energy had a search for lower electronic states with collinear spins, which doesn't try every magnetic order. There is no spin–orbit, zero-point or thermal term, and no vibrations were calculated. The free atom is in each method's lowest state, which needn't be the real atom's.", "search": "The learned potentials PET-MAD-S v1.6.0 and PET-OMat-S v1.0.0 (with D3) and a third one relaxed 430 random, grown and altered starts, and any that split or came within 4.3 Å of its periodic image was dropped. r²SCAN+rVV10 at 450 eV on a 2×2 k-mesh shifted off Γ began to relax 8 of their low structures, and went on with 4, of which 1 had the full settings. A potential also chose some of the relaxations' steps, but every structure here ends on DFT's own forces (at most 0.06 eV/Å, or 0.08 in the other relaxed methods).", "definitions": "On the learned potentials most of this metal's clusters break bonds of this surface, so flat and heaped ones aren't compared. The energies are of the lowest structure that was met by relaxing clusters onto the surface, and include any reaction, so the binding against free atoms is only a lower bound. A positive binding is a gain.", "known_errors": "This method missed our own marks against measurements. In r²SCAN+rVV10, dimers' binding on metals had a median error of 47% (0.09 eV; always guessing the measured median gives 34%), too strong in 6 of 14, with the right sign in 10 of 11 changes over 0.1 eV. Lone atoms' binding, nearly all on metals, had a median error of 26% (0.53 eV; always guessing the measured median gives 15%), too strong in 21 of 26, with the right sign in 48 of 62 changes over 0.1 eV. Whether the flat cluster of six is the lower gave the observed wetting in 50 of 59 pairs, and wrongly said 'wets' in 9 and 'does not wet' in 0, while guessing that metals alone are wetted gets 50. No nitride, silica or passivated face was among these. A search of twice the effort from another seed, on 5 random pairs of this sort, ended over 0.1 eV lower for 3 of 10 structures and as much higher for 1 (by at most 0.6 eV, or 4% of that one's binding against free atoms).", "doubts": ["Some of these results are doubtful; see the notes after them."], "energies_eV": {"binding per atom, against lone adatoms": {"r²SCAN+rVV10": 0.52, "RPBE": 0.42, "PBEsol": 0.53}, "energy per atom over the bulk metal": {"r²SCAN+rVV10": 1.51, "RPBE": 1.12, "PBEsol": 1.69}, "binding per atom, against free atoms": {"r²SCAN+rVV10": 6.07, "RPBE": 5.41, "PBEsol": 6.69}}, "agreement_on_the_sign": {"binding per atom, against lone adatoms": "all 3 methods agree"}, "structures_in_r²SCAN+rVV10": {"surface_cell_ang": [[10.79, 0.0], [-5.39, 9.34]], "lowest": {"shape": "a line", "distances_between_neighbours_ang": [2.6], "each_atom's_nearest_in_the_slab_ang": ["H 1.57, H 1.58, H 1.67, H 1.75, Ru 2.54, Ru 2.63", "H 1.57, H 1.64, Ru 2.51, Ru 2.65, Ru 2.70"], "heights_over_the_clean_slab's_highest_atom_but_H_ang": [2.11, 2.08], "slab_bonds_parted": {"H–Ru": 13}, "largest_move_of_a_slab_atom_but_H_ang": 0.1, "bader_charge_e": 0.1, "atoms'_Hirshfeld_moments_muB": [0.0, 0.0], "moment_of_the_cell_muB": 0.0, "work_function_eV": 5.28, "binding_within_the_cluster_lifted_off_and_frozen_eV": 3.18, "binding_of_that_frozen_cluster_to_the_slab_eV": 8.96, "distance_to_its_periodic_image_ang": 8.3, "atoms_from_its_middle_ang": ["Ir 0.30 1.26 0.02", "Ir -0.30 -1.26 -0.02"], "nearest_slab_atoms_ang": ["H -1.59 -2.01 0.45", "H 1.34 0.98 1.16", "H -0.14 2.16 1.24", "H 0.20 -2.81 -0.21", "H 1.33 2.55 -0.24", "H -0.83 0.23 0.86", "Ru -0.44 0.00 -2.18", "Ru 0.98 2.42 -2.14", "Ru 0.94 -2.33 -2.10", "Ru -1.69 -2.27 -2.09", "Ru -1.69 2.33 -2.07", "Ru 2.27 0.04 -2.08", "H 2.33 -3.08 -1.08"]}}, "lone_adatom": {"binding_against_the_free_atom_eV": {"r²SCAN+rVV10": 5.55, "RPBE": 4.99, "PBEsol": 6.16}, "in_r²SCAN+rVV10": {"each_atom's_nearest_in_the_slab_ang": ["H 1.60, H 1.60, H 1.70, H 1.71, Ru 2.39, Ru 2.67"], "heights_over_the_clean_slab's_highest_atom_but_H_ang": [2.0], "slab_bonds_parted": {"H–Ru": 8}, "largest_move_of_a_slab_atom_but_H_ang": 0.12, "bader_charge_e": 0.09, "atoms'_Hirshfeld_moments_muB": [0.0], "moment_of_the_cell_muB": 0.0, "work_function_eV": 5.17}}, "free_atom's_unpaired_electrons": {"r²SCAN+rVV10": 3.0, "RPBE": 3.0, "PBEsol": 3.0}, "bulk_metal_cohesive_energy_eV": {"r²SCAN+rVV10": 7.58, "RPBE": 6.53, "PBEsol": 8.38}, "clean_slab_in_r²SCAN+rVV10": {"work_function_eV": 5.06}, "notes_on_the_results": {"doubts": ["On the learned potentials, bonds of the slab parted under 100% of the clusters of four that were let down on it. Such structures are many, so a lower one may well have been missed, for the lone adatom too."]}, "run_times": ["relaxations with a learned potential, and not DFT, 3 runs (81 to 82 atoms): 10 to 20 s each on one shared H100.", "search for a cluster's structures on the learned potential PET-MAD-S v1.6.0, 2 runs (81 to 82 atoms): 284 to 1,189 s each on 8 vCPUs (AMD EPYC).", "search for a cluster's structures on the learned potential PET-OMat-S v1.0.0, 2 runs (81 to 82 atoms): 307 to 791 s each on 8 vCPUs (AMD EPYC).", "r²SCAN+rVV10 points of a first look at a cluster, in the DFT code, 10 runs (81 to 82 atoms): 218 to 509 s each on 8 vCPUs (AMD EPYC, Intel Xeon).", "r²SCAN+rVV10 points of a first look at a cluster (first steps chosen on PET-MAD-S v1.6.0, corrected to them), in the DFT code, 3 runs (81 to 82 atoms): 324 to 497 s each on 8 vCPUs (AMD EPYC, Intel Xeon).", "r²SCAN+rVV10 points of a first look at a cluster (first steps chosen on PET-OMat-S v1.0.0, corrected to them), in the DFT code, 3 runs (81 to 82 atoms): 325 to 506 s each on 8 vCPUs (AMD EPYC, Intel Xeon).", "r²SCAN+rVV10 points that relax a cluster (first steps chosen on PET-OMat-S v1.0.0, corrected to them), in the DFT code (82 atoms): 77 s on 8 vCPUs (AMD EPYC).", "r²SCAN+rVV10 points that relax a cluster (first steps chosen on PET-MAD-S v1.6.0, corrected to them), in the DFT code, 3 runs (81 to 82 atoms): 140 to 386 s each on 8 vCPUs (AMD EPYC, Intel Xeon).", "r²SCAN+rVV10 points that relax a cluster, with the search for lower states (first steps chosen on PET-OMat-S v1.0.0, corrected to them), in the DFT code (82 atoms): 2,256 s on 16 vCPUs (AMD EPYC).", "RPBE points that relax a cluster, with the search for lower states (first steps chosen on PET-OMat-S v1.0.0, corrected to them), in the DFT code (82 atoms): 524 s on 16 vCPUs (AMD EPYC).", "PBEsol points that relax a cluster, with the search for lower states (first steps chosen on PET-OMat-S v1.0.0, corrected to them), in the DFT code (82 atoms): 819 s on 16 vCPUs (Intel Xeon).", "r²SCAN+rVV10 single points of a cluster lifted off its slab, with the search for lower states, in the DFT code (2 atoms): 330 s on 8 vCPUs (AMD EPYC).", "r²SCAN+rVV10 relaxation of a clean slab (80 atoms): 507 s on 16 vCPUs (AMD EPYC).", "test of whether clusters break a slab's bonds, on the learned potential PET-MAD-S v1.6.0 (84 atoms): 355 s on 4 vCPUs (AMD EPYC).", "test of whether clusters break a slab's bonds, on the learned potential PET-OMat-S v1.0.0 (84 atoms): 199 s on 4 vCPUs (AMD EPYC).", "drawing of a cluster's random starts, 5 runs (81 to 83 atoms): 2 to 4 s each on 4 vCPUs (AMD EPYC).", "r²SCAN+rVV10 points that relax a cluster, with the search for lower states, in the DFT code (81 atoms): 1,881 s on 16 vCPUs (Intel Xeon).", "r²SCAN+rVV10 points that relax a cluster, with the search for lower states (first steps chosen on PET-MAD-S v1.6.0, corrected to them), in the DFT code (81 atoms): 1,804 s on 16 vCPUs (Intel Xeon).", "RPBE relaxation of a clean slab, 2 runs (80 atoms): 26 to 483 s each on 16 vCPUs (AMD EPYC).", "RPBE points that relax a cluster, with the search for lower states (first steps chosen on PET-MAD-S v1.6.0, corrected to them), in the DFT code (81 atoms): 501 s on 16 vCPUs (Intel Xeon).", "PBEsol relaxation of a clean slab, 2 runs (80 atoms): 29 to 568 s each on 16 vCPUs (AMD EPYC).", "PBEsol points that relax a cluster, with the search for lower states (first steps chosen on PET-MAD-S v1.6.0, corrected to them), in the DFT code (81 atoms): 556 s on 16 vCPUs (Intel Xeon).", "r²SCAN+rVV10 single point of a clean slab, with the search for lower states, in the DFT code (80 atoms): 926 s on 16 vCPUs (AMD EPYC).", "r²SCAN+rVV10 states of a free atom in the DFT code (1 atoms): 242 s on 8 vCPUs (AMD EPYC).", "r²SCAN+rVV10 relaxation of a bulk metal in the DFT code (1 atoms): 12 s on 8 vCPUs (AMD EPYC).", "RPBE single point of a clean slab, with the search for lower states, in the DFT code (80 atoms): 256 s on 16 vCPUs (AMD EPYC).", "RPBE states of a free atom in the DFT code (1 atoms): 68 s on 8 vCPUs (AMD EPYC).", "RPBE relaxation of a bulk metal in the DFT code (1 atoms): 8 s on 8 vCPUs (AMD EPYC).", "PBEsol single point of a clean slab, with the search for lower states, in the DFT code (80 atoms): 253 s on 16 vCPUs (AMD EPYC).", "PBEsol states of a free atom in the DFT code (1 atoms): 33 s on 8 vCPUs (AMD EPYC).", "PBEsol relaxation of a bulk metal in the DFT code (1 atoms): 8 s on 8 vCPUs (AMD EPYC)."]}